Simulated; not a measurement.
{"series": "Ag at the grain boundaries of Cu (fcc)", "what_changes": "the boundary", "about": "These values are gathered from the members' own records, and the series may have further members that aren't given here. A pair of members is compared in the methods that have both. The methods disagree on it if two put it in opposite orders, each by more than any stated margin, and it's otherwise too close to tell if one is within that margin. Signs are counted likewise. A percentage is null where the mean size is within the margin. Agreement between methods doesn't show that they're right.", "quantities": [{"quantity": "segregation energy, in eV: the guest's lowest form at the boundary less its lowest in the bulk, so negative where it's bound", "methods_and_checks": ["r²SCAN relaxations, from a learned potential's search, with the other methods as single points on those structures, scaled to their own lattices. They're at 0 K, with one guest in a small periodic cell. In our tests on 14 cases in metals, twice the area moved the lowest segregation energy by 0.04 eV on average (6% of the mean size, and at most 0.20 eV), and the change in the work of separation by 0.05 eV on average (5% of the mean size, and at most 0.39 eV). Harder searches on other potentials found a form over 0.05 eV lower, in the bulk or at the boundary, in none of 40 random cases, and on the faces in 1 of 40. This sort missed its lab check, of segregation energies in metals. Differences between guests' enthalpies in one metal were off by 0.43 eV, or 139% of their measured size. The median of three of our higher-energy boundaries stood for a polycrystal. Ours is the lowest site's energy at 0 K, while a measurement is made hot, and averages over many sites."], "members": [{"member": "Σ3 (111)[1-10] symmetric tilt boundary", "r²SCAN": 0.0, "PBEsol": 0.0, "RPBE": 0.0}, {"member": "Σ11 (113)[1-10] symmetric tilt boundary", "r²SCAN": -0.25, "PBEsol": -0.25, "RPBE": -0.21}, {"member": "Σ7 (111) twist boundary", "r²SCAN": -0.18, "PBEsol": -0.16, "RPBE": -0.14}, {"member": "Σ3 (112)[1-10] symmetric tilt boundary", "r²SCAN": -0.27, "PBEsol": -0.24, "RPBE": -0.23}, {"member": "Σ9 (114)[1-10] symmetric tilt boundary", "r²SCAN": -0.5, "PBEsol": -0.48, "RPBE": -0.41}, {"member": "Σ9 (111)/(-1-15)[1-10] asymmetric tilt boundary", "r²SCAN": -0.44, "PBEsol": -0.43, "RPBE": -0.37}, {"member": "Σ27 (115)[1-10] symmetric tilt boundary", "r²SCAN": -0.49, "PBEsol": -0.48, "RPBE": -0.41}, {"member": "Σ11 (332)[1-10] symmetric tilt boundary", "r²SCAN": -0.47, "PBEsol": -0.45, "RPBE": -0.39}, {"member": "Σ5 (001) twist boundary", "r²SCAN": -0.52, "PBEsol": -0.51, "RPBE": -0.44}, {"member": "Σ13 (320)[001] symmetric tilt boundary", "r²SCAN": -0.68, "PBEsol": -0.65, "RPBE": -0.56}, {"member": "Σ9 (221)[1-10] symmetric tilt boundary", "r²SCAN": -0.24, "PBEsol": -0.22, "RPBE": -0.19}, {"member": "Σ19 (331)[1-10] symmetric tilt boundary", "r²SCAN": -0.34, "PBEsol": -0.31, "RPBE": -0.27}, {"member": "Σ13 (431)[-111] symmetric tilt boundary", "r²SCAN": -0.64, "PBEsol": -0.61, "RPBE": -0.53}, {"member": "Σ13 (510)[001] symmetric tilt boundary", "r²SCAN": -0.89, "PBEsol": -0.86, "RPBE": -0.75}, {"member": "Σ7 (321)[-111] symmetric tilt boundary", "r²SCAN": -0.56, "PBEsol": -0.54, "RPBE": -0.47}, {"member": "Σ5 (310)[001] symmetric tilt boundary", "r²SCAN": -0.79, "PBEsol": -0.77, "RPBE": -0.66}, {"member": "Σ17 (410)[001] symmetric tilt boundary", "r²SCAN": -0.87, "PBEsol": -0.84, "RPBE": -0.73}, {"member": "Σ5 (210)[001] symmetric tilt boundary", "r²SCAN": -0.59, "PBEsol": -0.57, "RPBE": -0.49}], "agreement": {"margin": 0.05, "all methods": {"on_each_member's_sign": {"agree": 17, "disagree": 0, "too_close_to_tell": 1}, "on_each_pair's_order": {"agree": 133, "disagree": 0, "too_close_to_tell": 20}}, "PBEsol against r²SCAN": {"on_each_member's_sign": {"agree": 17, "disagree": 0, "too_close_to_tell": 1}, "on_each_pair's_order": {"agree": 136, "disagree": 0, "too_close_to_tell": 17}, "mean_difference": 0.0194, "mean_absolute_difference_as_percent_of_the_mean_size": 4.0, "mean_absolute_difference_in_changes_between_members_as_percent_of_their_mean_size": 3.9}, "RPBE against r²SCAN": {"on_each_member's_sign": {"agree": 17, "disagree": 0, "too_close_to_tell": 1}, "on_each_pair's_order": {"agree": 133, "disagree": 0, "too_close_to_tell": 20}, "mean_difference": 0.0817, "mean_absolute_difference_as_percent_of_the_mean_size": 16.9, "mean_absolute_difference_in_changes_between_members_as_percent_of_their_mean_size": 15.8}}}, {"quantity": "change in the ideal work of separation, in eV for each guest, when the boundary is parted into two free faces, with the guest in its lowest form on or just under either face", "methods_and_checks": ["r²SCAN relaxations, from a learned potential's search, with the other methods as single points on those structures, scaled to their own lattices. They're at 0 K, with one guest in a small periodic cell. In our tests on 14 cases in metals, twice the area moved the lowest segregation energy by 0.04 eV on average (6% of the mean size, and at most 0.20 eV), and the change in the work of separation by 0.05 eV on average (5% of the mean size, and at most 0.39 eV). Harder searches on other potentials found a form over 0.05 eV lower, in the bulk or at the boundary, in none of 40 random cases, and on the faces in 1 of 40. This sort passed its lab check, of the sign of a guest's effect on cohesion in metals. Most of those measurements are loose, and the size of the change is unchecked."], "members": [{"member": "Σ3 (111)[1-10] symmetric tilt boundary", "r²SCAN": -0.58, "PBEsol": -0.54, "RPBE": -0.5}, {"member": "Σ11 (113)[1-10] symmetric tilt boundary", "r²SCAN": -0.51, "PBEsol": -0.45, "RPBE": -0.46}, {"member": "Σ7 (111) twist boundary", "r²SCAN": -0.42, "PBEsol": -0.39, "RPBE": -0.37}, {"member": "Σ3 (112)[1-10] symmetric tilt boundary", "r²SCAN": -0.49, "PBEsol": -0.45, "RPBE": -0.44}, {"member": "Σ9 (114)[1-10] symmetric tilt boundary", "r²SCAN": -0.27, "PBEsol": -0.23, "RPBE": -0.25}, {"member": "Σ9 (111)/(-1-15)[1-10] asymmetric tilt boundary", "r²SCAN": -0.33, "PBEsol": -0.28, "RPBE": -0.29}, {"member": "Σ27 (115)[1-10] symmetric tilt boundary", "r²SCAN": -0.31, "PBEsol": -0.26, "RPBE": -0.27}, {"member": "Σ11 (332)[1-10] symmetric tilt boundary", "r²SCAN": -0.29, "PBEsol": -0.24, "RPBE": -0.28}, {"member": "Σ5 (001) twist boundary", "r²SCAN": -0.22, "PBEsol": -0.17, "RPBE": -0.21}, {"member": "Σ13 (320)[001] symmetric tilt boundary", "r²SCAN": -0.18, "PBEsol": -0.13, "RPBE": -0.19}, {"member": "Σ9 (221)[1-10] symmetric tilt boundary", "r²SCAN": -0.52, "PBEsol": -0.47, "RPBE": -0.48}, {"member": "Σ19 (331)[1-10] symmetric tilt boundary", "r²SCAN": -0.42, "PBEsol": -0.39, "RPBE": -0.4}, {"member": "Σ13 (431)[-111] symmetric tilt boundary", "r²SCAN": -0.22, "PBEsol": -0.17, "RPBE": -0.23}, {"member": "Σ13 (510)[001] symmetric tilt boundary", "r²SCAN": 0.03, "PBEsol": 0.08, "RPBE": -0.02}, {"member": "Σ7 (321)[-111] symmetric tilt boundary", "r²SCAN": -0.28, "PBEsol": -0.22, "RPBE": -0.28}, {"member": "Σ5 (310)[001] symmetric tilt boundary", "r²SCAN": -0.06, "PBEsol": -0.01, "RPBE": -0.1}, {"member": "Σ17 (410)[001] symmetric tilt boundary", "r²SCAN": 0.01, "PBEsol": 0.06, "RPBE": -0.03}, {"member": "Σ5 (210)[001] symmetric tilt boundary", "r²SCAN": -0.26, "PBEsol": -0.21, "RPBE": -0.26}], "agreement": {"margin": 0.05, "all methods": {"on_each_member's_sign": {"agree": 15, "disagree": 0, "too_close_to_tell": 3}, "on_each_pair's_order": {"agree": 119, "disagree": 0, "too_close_to_tell": 34}}, "PBEsol against r²SCAN": {"on_each_member's_sign": {"agree": 15, "disagree": 0, "too_close_to_tell": 3}, "on_each_pair's_order": {"agree": 125, "disagree": 0, "too_close_to_tell": 28}, "mean_difference": 0.0472, "mean_absolute_difference_as_percent_of_the_mean_size": 15.7, "mean_absolute_difference_in_changes_between_members_as_percent_of_their_mean_size": 4.1}, "RPBE against r²SCAN": {"on_each_member's_sign": {"agree": 16, "disagree": 0, "too_close_to_tell": 2}, "on_each_pair's_order": {"agree": 120, "disagree": 0, "too_close_to_tell": 33}, "mean_difference": 0.0144, "mean_absolute_difference_as_percent_of_the_mean_size": 10.4, "mean_absolute_difference_in_changes_between_members_as_percent_of_their_mean_size": 20.3}}}]}